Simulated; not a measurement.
{"formula": "CsGd(SO4)2", "space_group": "P-3", "property": "magnetic ground state among collinear orders", "method": {"name": "r²SCAN", "program": "dft", "known_error": "On compounds whose moments are Gd's in our tests, it told rightly whether a magnet has a net moment or is an antiferromagnet in 74 of 88, and gave a net moment to 14 of the 68 antiferromagnets. Its competing phases and elements may have used any of our builds. Put on one zero, their energies agreed within 0.13 meV per atom in nine of ten, but about one magnetic run in fifty ended in another state."}, "notes": ["The moments are spins alone, and a site's is that within a sphere whose radius is about 0.4 of its atom's shortest bond.", "The gap in r²SCAN is typically 20 to 30% too narrow, by our tests."], "caution": "Some of these results are doubtful; see the notes after them.", "values": {"magnetic_order": "ferromagnetic", "kind_of_order_is_decided_in_this_method": false, "net_moment_μB_per_formula_unit": 7.0, "magnetisation_T": 0.37, "site_moments_μB": {"Gd": 6.86}, "list_of_orders": [{"order": "spins opposed in 2/3 of the Gd–Gd pairs at 5.36 Å and none at 8.75 Å", "energy_meV_per_magnetic_atom": -0.1}, {"order": "spins opposed in 2/3 of the Gd–Gd pairs at 5.36 Å and all at 8.75 Å", "energy_meV_per_magnetic_atom": -0.1}, {"order": "spins opposed in none of the Gd–Gd pairs at 5.36 Å and all at 8.75 Å", "energy_meV_per_magnetic_atom": 0.0}, {"order": "parallel spins", "energy_meV_per_magnetic_atom": 0}]}, "structure": {"cell": {"a": 5.361, "c": 8.753}, "sites": [["Cs", "1a", 0, 0, 0], ["Gd", "1b", 0, 0, 0.5], ["S", "2d", "1/3", "2/3", 0.2812], ["O", "2d", "1/3", "2/3", 0.1156], ["O", "6g", 0.1145, 0.3798, 0.3415]], "relaxed_in": "r²SCAN", "starting_structure": "a guess, made by putting other elements into another crystal's structure, and relaxing or resizing it with learned potentials"}, "ground_state": {"method": "r²SCAN", "program": "dft", "energy_above_hull_meV_per_atom": 0}, "notes_on_the_results": {"notes": ["By their coarse meshes of k-points, the list's energies can be several meV off.", "The lowest orders that were compared lie within 1 meV per magnetic atom of each other, so in this method the crystal would order only below about 10 K, if at all, unless other pairs of spins couple more strongly.", "The magnetic order is undecided, since the lowest states are too close to rank with confidence. One of them has opposed spins and no net moment, and the values are for another.", "No state is clearly lower than this one, of those found from four collinear starts. The list's distances and energies, per Gd, are from rougher runs with fewer k-points, on the structure relaxed from parallel spins. With the full k-points, and relaxed only where that promised a gain, the best other state lies 0.1 meV per Gd lower. That is so slight that parallel spins are shown by convention."]}}